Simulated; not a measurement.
{"series": "Pairs of Zn on a site of Ga with a defect on a site of Ga in crystalline InGaZnO4 with Ga and Zn ordered, at the charge 0", "what_changes": "the partner", "about": "These values are gathered from the members' own records, and the series may have further members that aren't given here. A pair of members is compared in the methods that have both. The methods disagree on it if two put it in opposite orders, each by more than any stated margin, and it's otherwise too close to tell if one is within that margin. Signs are counted likewise. A percentage is null where the mean size is within the margin. Agreement between methods doesn't show that they're right.", "quantities": [{"quantity": "the relaxation volume, in Å³", "methods_and_checks": ["Plane-wave PAW DFT, from supercells' stresses, with each method on its own lattice. Against measurements, and as a share of their mean size, HSE06 missed the volumes of 12 dopants in Si, Ge, GaAs and diamond by 20% on average, the pressure shifts of 16 levels in Si, Ge, GaAs and InP by 19%, and the traceless dipoles of 6 defects in Si and diamond by 26%, with every clear sign right. Most of those levels' shifts are largely the band's own. No other host was checked, and so no oxide or nitride."], "members": [{"member": "Si on a site of Ga", "HSE06": 0.5, "DD-r²SCAN": 0.2, "r²SCAN": -0.2, "HSEsol": -0.2}, {"member": "Sn on a site of Ga", "HSE06": 10.3, "DD-r²SCAN": 9.9, "r²SCAN": 10.0, "HSEsol": 9.6}, {"member": "Zn on a site of Ga", "HSE06": 7.9, "DD-r²SCAN": 8.0, "HSEsol": 5.5}], "agreement": {"margin": 0.7, "all methods": {"on_each_member's_sign": {"agree": 2, "disagree": 0, "too_close_to_tell": 1}, "on_each_pair's_order": {"agree": 3, "disagree": 0}}, "DD-r²SCAN against HSE06": {"on_each_member's_sign": {"agree": 2, "disagree": 0, "too_close_to_tell": 1}, "on_each_pair's_order": {"agree": 3, "disagree": 0}, "mean_difference": -0.2, "mean_absolute_difference_as_percent_of_the_mean_size": 4.3, "mean_absolute_difference_in_changes_between_members_as_percent_of_their_mean_size": 5.1}, "HSEsol against HSE06": {"on_each_member's_sign": {"agree": 2, "disagree": 0, "too_close_to_tell": 1}, "on_each_pair's_order": {"agree": 3, "disagree": 0}, "mean_difference": -1.27, "mean_absolute_difference_as_percent_of_the_mean_size": 20.3, "mean_absolute_difference_in_changes_between_members_as_percent_of_their_mean_size": 17.3}, "r²SCAN against HSE06": {"on_each_member's_sign": {"agree": 1, "disagree": 0, "too_close_to_tell": 1}, "on_each_pair's_order": {"agree": 1, "disagree": 0}, "mean_difference": -0.5, "mean_absolute_difference_as_percent_of_the_mean_size": 9.3, "mean_absolute_difference_in_changes_between_members_as_percent_of_their_mean_size": 4.1}}}]}